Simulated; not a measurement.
{"series": "On oxides, HfCl₄ converts the oxide: a metal atom leaves with Cl ligands, and the rest of the reagent stays", "what_changes": "the surface", "about": "These values are gathered from the members' own records, and the series may have further members that aren't given here. A pair of members is compared in the methods that have both. The methods disagree on it if two put it in opposite orders, each by more than any stated margin, and it's otherwise too close to tell if one is within that margin. Signs are counted likewise. A percentage is null where the mean size is within the margin. Agreement between methods doesn't show that they're right.", "quantities": [{"quantity": "the energy of the conversion, in eV", "methods_and_checks": ["A model of a step in thermal atomic layer etching. Materials and reagents are varied systematically, so this pair needn't be a known or workable etch. Each value is the energy of its equation's right side less the left, so a large positive one is a very unfavourable step. What isn't in square brackets is a gas. Each gas is the one written molecule, though some would condense or form dimers, as those of Al and Ga do strongly. A conversion counts from the free reagent and the bare surface, so it includes the binding of all that stays. The merely adsorbed reagent may lie far lower, so a negative value doesn't show that the oxide is etched. Plane-wave PAW DFT, with no zero-point terms. Learned potentials proposed the structures, r²SCAN+rVV10 converged them, and any other method is a single point on those. RPBE has no dispersion term, so can put a state that dispersion binds, as it does a large adsorbed molecule, far too high. This sort of step hasn't been checked against measurements on surfaces. With two or more ligands on the atom, one search alone can miss a far lower form. "], "members": [{"member": "amorphous SiO₂ with 1.4 free OH per nm²", "note": "[surface] + HfCl₄ → [converted surface] + SiCl₄. The reacting Si is in a strained three-membered ring, so it's probably more reactive than most of a silica surface. The whole face can rebuild to a lower form. Its own record lists a doubt.", "r²SCAN+rVV10": 0.86, "HSE06-D3(BJ)": 0.74, "rev-vdW-DF2": 0.75, "RPBE": 0.84, "ωB97M-V": 0.82}, {"member": "bare CaO(100)", "note": "[surface] + HfCl₄ → [converted surface, 2 Cl] + CaCl₂.", "r²SCAN+rVV10": -2.37, "HSE06-D3(BJ)": -2.59, "rev-vdW-DF2": -2.0, "RPBE": -1.94, "ωB97M-V": -2.67}, {"member": "bare CoO(100)", "note": "[surface] + HfCl₄ → [converted surface, 2 Cl] + CoCl₂. HSE06-D3(BJ) and rev-vdW-DF2 are less sure here.", "r²SCAN+rVV10": -1.76, "HSE06-D3(BJ)": -1.94, "rev-vdW-DF2": -1.74, "RPBE": -0.97}, {"member": "bare Cu₂O(111)", "note": "[surface] + HfCl₄ → [converted surface, 3 Cl] + CuCl. In the converted surface, 1 of the surface's own O has changed site. That state's energy includes this, on which the methods can differ much. By a learned potential, the surface with 1 Hf in place of its Cu atom, and 3 Cl adsorbed is metastable by about 0.5 eV. Its own record lists a doubt.", "r²SCAN+rVV10": -1.41, "HSE06-D3(BJ)": -2.11, "rev-vdW-DF2": -1.14, "RPBE": -0.24}, {"member": "bare MgO(100)", "note": "[surface] + HfCl₄ → [converted surface, 2 Cl] + MgCl₂.", "r²SCAN+rVV10": -1.12, "HSE06-D3(BJ)": -1.35, "rev-vdW-DF2": -0.91, "RPBE": -0.3, "ωB97M-V": -1.36}, {"member": "bare NiO(100)", "note": "[surface] + HfCl₄ → [converted surface, 2 Cl] + NiCl₂. HSE06-D3(BJ) is less sure here.", "r²SCAN+rVV10": -1.46, "HSE06-D3(BJ)": -1.73, "rev-vdW-DF2": -1.57, "RPBE": -0.82, "ωB97M-V": -1.69}, {"member": "bare amorphous Al₂O₃", "note": "[surface] + HfCl₄ → [converted surface, 1 Cl] + AlCl₃. Its own record lists a doubt.", "r²SCAN+rVV10": -0.07, "HSE06-D3(BJ)": -0.18, "rev-vdW-DF2": -0.05, "RPBE": -0.07, "ωB97M-V": -0.1}, {"member": "bare anatase TiO₂(101)", "note": "[surface] + HfCl₄ → [converted surface] + TiCl₄.", "r²SCAN+rVV10": 0.09, "HSE06-D3(BJ)": 0.17, "rev-vdW-DF2": 0.11, "RPBE": 0.3, "ωB97M-V": 0.16}, {"member": "bare bixbyite In₂O₃(111)", "note": "[surface] + HfCl₄ → [converted surface, 1 Cl] + InCl₃.", "r²SCAN+rVV10": -2.11, "HSE06-D3(BJ)": -2.31, "rev-vdW-DF2": -1.97, "RPBE": -1.69, "ωB97M-V": -2.41}, {"member": "bare bixbyite Y₂O₃(111)", "note": "[surface] + HfCl₄ → [converted surface, 1 Cl] + YCl₃.", "r²SCAN+rVV10": -2.01, "HSE06-D3(BJ)": -2.0, "rev-vdW-DF2": -1.72, "RPBE": -1.6, "ωB97M-V": -2.22}, {"member": "bare hexagonal La₂O₃(0001)", "note": "[surface] + HfCl₄ → [converted surface, 1 Cl] + LaCl₃.", "r²SCAN+rVV10": -0.73, "HSE06-D3(BJ)": -0.71, "rev-vdW-DF2": -0.45, "RPBE": -0.47, "ωB97M-V": -0.76}, {"member": "bare monoclinic ZrO₂(-111)", "note": "[surface] + HfCl₄ → [converted surface] + ZrCl₄.", "r²SCAN+rVV10": -0.02, "HSE06-D3(BJ)": 0.06, "rev-vdW-DF2": 0.01, "RPBE": -0.01, "ωB97M-V": 0.03}, {"member": "bare rutile SnO₂(110)", "note": "[surface] + HfCl₄ → [converted surface] + SnCl₄. Its own record lists a doubt.", "r²SCAN+rVV10": -0.98, "HSE06-D3(BJ)": -1.18, "rev-vdW-DF2": -0.97, "RPBE": -0.93, "ωB97M-V": -1.24}, {"member": "bare rutile TiO₂(110)", "note": "[surface] + HfCl₄ → [converted surface] + TiCl₄. Its own record lists a doubt.", "r²SCAN+rVV10": -0.02, "HSE06-D3(BJ)": 0.04, "rev-vdW-DF2": 0.03, "RPBE": 0.28, "ωB97M-V": 0.03}, {"member": "bare wurtzite ZnO(10-10)", "note": "[surface] + HfCl₄ → [converted surface, 2 Cl] + ZnCl₂.", "r²SCAN+rVV10": -2.8, "HSE06-D3(BJ)": -3.0, "rev-vdW-DF2": -2.62, "RPBE": -2.18, "ωB97M-V": -3.15}, {"member": "bare α-Al₂O₃(0001)", "note": "[surface] + HfCl₄ → [converted surface, 1 Cl] + AlCl₃.", "r²SCAN+rVV10": -0.45, "HSE06-D3(BJ)": -0.55, "rev-vdW-DF2": -0.43, "RPBE": -0.37, "ωB97M-V": -0.49}, {"member": "bare β-Ga₂O₃(010)", "note": "[surface] + HfCl₄ → [converted surface, 1 Cl] + GaCl₃. In the converted surface, 1 of the surface's own O has changed site. That state's energy includes this, on which the methods can differ much. The whole face can rebuild to a lower form.", "r²SCAN+rVV10": -2.09, "HSE06-D3(BJ)": -2.39, "rev-vdW-DF2": -2.12, "RPBE": -2.26, "ωB97M-V": -2.32}], "agreement": {"margin": 0.03, "all methods but RPBE": {"on_each_member's_sign": {"agree": 15, "disagree": 0, "too_close_to_tell": 2}, "on_each_pair's_order": {"agree": 126, "disagree": 6, "too_close_to_tell": 4}}, "all methods": {"on_each_member's_sign": {"agree": 15, "disagree": 0, "too_close_to_tell": 2}, "on_each_pair's_order": {"agree": 117, "disagree": 14, "too_close_to_tell": 5}}, "HSE06-D3(BJ) against r²SCAN+rVV10": {"on_each_member's_sign": {"agree": 15, "disagree": 0, "too_close_to_tell": 2}, "on_each_pair's_order": {"agree": 131, "disagree": 3, "too_close_to_tell": 2}, "mean_difference": -0.152, "mean_absolute_difference_as_percent_of_the_mean_size": 15.1, "mean_absolute_difference_in_changes_between_members_as_percent_of_their_mean_size": 16.4}, "rev-vdW-DF2 against r²SCAN+rVV10": {"on_each_member's_sign": {"agree": 15, "disagree": 0, "too_close_to_tell": 2}, "on_each_pair's_order": {"agree": 129, "disagree": 2, "too_close_to_tell": 5}, "mean_difference": 0.0976, "mean_absolute_difference_as_percent_of_the_mean_size": 10.6, "mean_absolute_difference_in_changes_between_members_as_percent_of_their_mean_size": 13.6}, "ωB97M-V against r²SCAN+rVV10": {"on_each_member's_sign": {"agree": 13, "disagree": 0, "too_close_to_tell": 2}, "on_each_pair's_order": {"agree": 103, "disagree": 0, "too_close_to_tell": 2}, "mean_difference": -0.139, "mean_absolute_difference_as_percent_of_the_mean_size": 14.1, "mean_absolute_difference_in_changes_between_members_as_percent_of_their_mean_size": 13.2}, "RPBE against r²SCAN+rVV10": {"on_each_member's_sign": {"agree": 15, "disagree": 0, "too_close_to_tell": 2}, "on_each_pair's_order": {"agree": 123, "disagree": 10, "too_close_to_tell": 3}, "mean_difference": 0.354, "mean_absolute_difference_as_percent_of_the_mean_size": 31.4, "mean_absolute_difference_in_changes_between_members_as_percent_of_their_mean_size": 34.2}}}]}